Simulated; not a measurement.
{"reaction": "Pt(MeCp)(CH3)3 + Cl → Pt(cyclo[C(CH2)CHCHCHCH])(CH3)3 + HCl", "what": "Abstraction in the gas: Cl takes H from C.", "abbreviations": {"MeCp": "methylcyclopentadienyl, C6H7"}, "about": "One reaction of two uncharged molecules in the gas. The first is a precursor for atomic layer or chemical vapour deposition, a fragment of one or the product of its earlier exchanges, and the other a co-reactant, etchant, by-product or radical that it may meet. Such reactions run where doses overlap, and are only analogues of those on a surface. The reaction was listed by rule, so the same pair may react faster in another way, and its molecules may never have been made. Each is taken as a monomer, though some, such as BH3 and many of Al's, dimerise. Formulas show which atoms are joined, and no multiple bonds.", "method": {"program": "PySCF 2.15.1, in Gaussian basis sets with density fitting. Elements beyond Kr have scalar-relativistic core potentials, and lighter ones no relativity.", "search": "The learned potential OrbMol-v2 searched each molecule's shapes, conformers and spins. It sought the path from random guesses with the bonds half made, and by drawing the free molecules together, and followed each saddle down on both sides. Isomers of one complex are taken to interconvert freely.", "structures": "The lowest few forms of each molecule and the lowest path's saddles were relaxed in ωB97X-D3(BJ), in def2-TZVP with def2-SVP on C and H. So were that path's intermediates, and the reactants' complex and the deepest one where the potential binds them by over 34 kJ/mol, in one whole spin. That functional also gave the harmonic vibrations (by finite differences), the dipoles, the Mayer bond orders and the Hirshfeld charges, whose free atoms are spherical, spin-restricted Hartree–Fock ones.", "energies": "Single points on those structures in def2-TZVPD, with no counterpoise correction. ωB97M-V is the main method, and each molecule has the spin that is lowest in it. Open shells are unrestricted, and so is a singlet saddle, pair's complex or molecule with a partly filled d shell, where ωB97X-D3(BJ) finds that lower. Those states were tested for stability only in that functional, from which the others start. The d⁰ molecules of Cr, Ru and Os were tested too, unless a doubt says otherwise, but are taken as open shells only where all four functionals prefer that by 8 kJ/mol or more, since exact exchange favours it. Other singlet molecules are restricted and untested. r²SCAN has no exact exchange, and usually puts barriers too low. Spin–orbit coupling is left out, but for the levels of free O, OH and halogen atoms, which are from separate first-order PBE0 runs in our DFT code.", "thermal_terms": "Ideal gases at 1 bar, of rigid rotors with unscaled harmonic vibrations, each in one conformer. The entropy of modes under about 100 cm⁻¹ is damped by Grimme's formula. All the methods share these terms.", "rates": "Transition-state theory from the free reactants over each saddle, with Eckart's tunnelling. That is in series with their meeting, as hard spheres 5 Å across, and with the products' parting, by detailed balance with such a meeting (or for a single product, with its falling apart at kT/h). They're forward rates, in the limit of high pressure, with any complex in a steady state. An error of 10 kJ/mol changes one eightfold at 300 °C. The shared entropies' error can be tenfold too, and isn't in the spread."}, "known_errors": ["Against measurements on small molecules, ωB97M-V missed three of our five marks. Its reaction enthalpies are off by 7 kJ/mol on average (8%) in 27 cases with no transition metal, which passed, and by 20 (24%) in 14 with one, which missed. Its 16 rates of abstraction are off threefold on average, which passed. Its 12 other rates are off twentyfold, and their changes between like cases by 106%, which missed. The worst are its only two of transition metals: Ti(NMe2)4 with NH3 is ten million times too slow, for no known reason, and Fe(CO)4 with H2, which changes spin, 20,000 times too fast. Its 20 activation energies are off by 7 kJ/mol (42%), which missed. In that order CCSD(T), which lacks that Ti case, is off by 6%, 16%, elevenfold, eightfold and 21%. Four more cases have no calculated rate. Nearly all the rates are of silanes and germanes, and none is of Mo, W, Ru, Rh or Ir, nor of an exchange between centres, a silylation, an addition to an oxo or a transfer of O.", "In 47 random cases with a rate, most of them small, a separate search from other random starts gave one over ten times higher in 1 (2%), by 300,000 times, and over ten times lower in 2.", "DFT refines only the potential's lowest saddle for a stage, unless that fails. "], "molecules": {"Pt(MeCp)(CH3)3": {"spin": "singlet", "reacting_bonds": ["C–H 1.10 Å, order 0.95"], "charges_e": ["Pt +0.49", "C -0.11"], "dipole_D": 1.75, "symmetry_number": 1}, "Cl": {"spin": "doublet", "dipole_D": 0.0, "symmetry_number": 1}, "Pt(cyclo[C(CH2)CHCHCHCH])(CH3)3": {"spin": "doublet", "charges_e": ["Pt +0.49"], "dipole_D": 1.18, "symmetry_number": 1}, "HCl": {"spin": "singlet", "reacting_bonds": ["Cl–H 1.28 Å, order 0.99"], "charges_e": ["Cl -0.13"], "dipole_D": 1.26, "symmetry_number": 1}}, "reaction_enthalpy_at_298_K_kJ_mol": {"ωB97M-V": -44.2, "PW6B95-D3(BJ)": -51.6, "PBE0-D3(BJ)": -52.9, "r²SCAN-D4": -67.3, "range": "23.1 kJ/mol, 43% of their mean size", "signs": "agree"}, "of_which_zero_point_kJ_mol": -17.6, "reaction_entropy_at_298_K_J_mol_K": 23.4, "ωB97M-V_reaction_free_energy_at_1_bar_kJ_mol": {"100 °C": -53.4, "200 °C": -56.6, "300 °C": -60.0, "400 °C": -63.5}, "paths": [{"whole_spin": "doublet", "tries": 88, "path": "The lowest found. A lower one may exist.", "stages": [{"no_barrier": "On the potential the free reactants can fall together into the products' complex with no barrier. ωB97X-D3(BJ) single points at 20 places on that approach, from +8 to -32 kJ/mol over those molecules in their lowest spins, show none over 4 kJ/mol, though one between two of them wouldn't show, and that functional and basis tend to bind more than ωB97M-V does."}], "lowest_complexes_found": [{"what": "the reactants' complex", "enthalpy_over_the_free_reactants_at_298_K_kJ_mol": {"ωB97M-V": -117.7, "PW6B95-D3(BJ)": -119.3, "PBE0-D3(BJ)": -125.7, "r²SCAN-D4": -148.0, "range": "30.3 kJ/mol, 24% of their mean size", "signs": "agree"}, "entropy_at_298_K_J_mol_K": -111.6, "parting": ["C–H 1.11 Å, order 0.93"], "forming": ["Cl–H 2.98 Å, order 0.00"], "other_bonds_between_the_two": ["Pt–Cl 2.38 Å, order 0.68"], "charge_on_the_first_reactants_atoms_e": 0.39, "spin_on_them": 0.98}]}], "rates": {"no_saddle": "The methods enter only by the reaction's free energy, so their agreement says nothing of the rate's error.", "°C": [100, 200, 300, 400], "log10_rate_constant_cm3_per_molecule_and_s": {"hard spheres": [-9.4, -9.4, -9.3, -9.3]}, "ωB97M-V_log10_chance_per_collision": [0.0, 0.0, 0.0, 0.0], "ωB97M-V_limited_at_300_°C_by": "the reactants' meeting, so this is only a ceiling, and the need to line up can make the real rate far lower"}, "run_times": ["search over shapes, conformers and spins, with the learned potential OrbMol-v2, 2 runs (25 to 26 atoms): 103 to 144 s each on 16 vCPUs (AMD EPYC, Intel Xeon).", "ωB97X-D3(BJ) relaxations and vibrations, and single points in four functionals, in PySCF, 2 runs (25 to 26 atoms): 2,424 to 5,973 s each on 8 vCPUs (AMD EPYC, Intel Xeon).", "ωB97X-D3(BJ) relaxations and vibrations, and single points in four functionals, in PySCF, 2 runs (1 to 2 atoms): 4 to 8 s each on 4 vCPUs (AMD EPYC).", "search over shapes, conformers and spins, with the learned potential OrbMol-v2 (2 atoms): 10 s on 4 vCPUs (AMD EPYC).", "search for a reaction's path, with the learned potential OrbMol-v2 (27 atoms): 1,375 s on 16 vCPUs (AMD EPYC).", "ωB97X-D3(BJ) single points along a path, in PySCF (27 atoms): 1,858 s on 8 vCPUs (AMD EPYC).", "ωB97X-D3(BJ) relaxation of a complex, its vibrations, and single points in four functionals, in PySCF (27 atoms): 8,881 s on 8 vCPUs (Intel Xeon)."]}